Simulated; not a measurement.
{"formula": "Ba8Rh3RuO16", "space_group": "I4/mmm", "property": "magnetic ordering temperature, exchange couplings and magnons", "method": {"name": "r²SCAN linear response, with a classical Monte Carlo", "program": "The DFT code and UppASD 6.0.2"}, "notes": ["These values belong to the calculated collinear order, which may well not be the real one, and another order would have others.", "The spins are turned slightly, with all the electrons free to relax, and the energy is mapped on E = −Σ J e·e over pairs of unit vectors, so a positive J favours parallel spins.", "The model leaves out anisotropy, which can hold a collinear order against a small gain.", "The Curie–Weiss temperature is much rougher than an ordering temperature, and can have the wrong sign where couplings compete.", "A coupling's neighbours are the number of such pairs that an atom of its first site has, on average.", "An element's sites are numbered as they come in the structure.", "The remaining notes are on the crystal's structure and ground state.", "Without a U, r²SCAN can turn an insulating oxide or halide with moments into a metal.", "The ground state leaves out spin–orbit coupling, which is strong on Rh and Ru, and can change or remove the moments, and with them the order and any gap.", "r²SCAN can give a metal moments that are too large, or that the real one lacks, and can choose the wrong order."], "caution": "Some of these results are doubtful; see the notes after them.", "structure": {"cell": {"a": 5.667, "c": 26.669}, "sites": [["Ba", "4e", 0, 0, 0.1779], ["Ba", "4e", 0, 0, 0.3211], ["Ba", "8g", 0, 0.5, 0.0728], ["Rh", "2a", 0, 0, 0], ["Rh", "4d", 0, 0.5, 0.25], ["Ru", "2b", 0, 0, 0.5], ["O", "4e", 0, 0, 0.0779], ["O", "4e", 0, 0, 0.4251], ["O", "8f", 0.25, 0.25, 0.25], ["O", "8g", 0, 0.5, 0.173], ["O", "8h", 0.255, 0.255, 0]], "relaxed_in": "r²SCAN", "starting_structure": "a guess, made by putting other elements into another crystal's structure, and relaxing or resizing it with learned potentials"}, "values": {"curie_temperature_K": null, "mean_field_temperature_K": null, "curie_weiss_temperature_K": 98, "model_keeps_the_order": false, "magnon_bandwidth_meV": null, "mean_spins_with_what_they_induce_μB": {"Rh2": 1.05, "Ru": 2.88}, "chief_couplings": [{"pair": "Rh2–Rh2", "distance_Å": 4.01, "neighbours": 4, "J_meV": 43.4}, {"pair": "Rh2–Rh2", "distance_Å": 5.67, "neighbours": 4, "J_meV": -14.6}, {"pair": "Rh2–Rh2", "distance_Å": 8.01, "neighbours": 4, "J_meV": 3.5}, {"pair": "Rh2–Rh2", "distance_Å": 8.96, "neighbours": 8, "J_meV": -2.0}, {"pair": "Ru–Ru", "distance_Å": 5.67, "neighbours": 4, "J_meV": 1.7}, {"pair": "Rh2–Ru", "distance_Å": 9.2, "neighbours": 8, "J_meV": -0.05}]}, "ground_state": {"method": "r²SCAN", "program": "dft", "energy_above_hull_meV_per_atom": 0, "magnetic_order": "ferromagnetic", "kind_of_order_is_decided_in_this_method": false}, "notes_on_the_results": {"notes": ["An oxide or a halide without a gap is often a false metal, whose couplings can be far from the real crystal's.", "In this calculation it is a metal. The moments on Rh1 (0.15 μB), O2 (0.12 μB), O3 (0.15 μB) and O5 (0.17 μB) count as induced, and not as spins. Induced moments are by Hirshfeld's partitioning.", "All of one atom's couplings add up to: Rh2 +116, Ru +1.36 meV. The model fades them out between 12 and 24 Å, and each sum is of the faded ones, though the chief couplings are given whole.", "Cooled in UppASD, the model ends in a spiral or canted state, 0.70 meV per spin below this order. That gain is 1.8% of the cooled state's energy. In that state the Ru–Ru pairs at 5.67 Å that are parallel in this order have a mean cosine of +0.04, and the Ru–Ru pairs at 8.01 Å that are parallel in this order have a mean cosine of −0.91.", "In a classical Monte Carlo (UppASD) the cooled state orders at 112 K, against 449 K in mean field. Since that state isn't the collinear order that was calculated, neither of its temperatures is given as a value. In one direction its order has next to no stiffness, since its layers or chains are hardly coupled or since couplings cancel, and a lone layer or chain of such spins never quite orders. So the Monte Carlo's figure is only an estimate: the temperature at which the order spreads across the finite sample that was simulated, or across one of its layers. Whether and where the real crystal orders would depend on its anisotropy and on quantum fluctuations, which are left out.", "The response is on a k-mesh of 243 points, with a smearing of 0.1 eV.", "A metal's distant couplings converge slowly. In our test on 142 metals of up to 16 atoms, by the force theorem, a k-mesh 1.5 times as fine, with the couplings faded out by 36 Å, changed the mean-field temperature by a median 1%. It changed those stiffnesses and magnon speeds that we would give as values by a median 3%, and one in ten by over 14%, and it reversed the order's stability against small turns in 9 of the metals.", "The remaining notes are on the crystal's structure and ground state.", "The magnetic order is undecided, since the lowest states are too close to rank with confidence."]}, "run_times": {"this_property": ["r²SCAN single point (28 atoms, 49 k-points, spin-polarised, light settings): 42 s on 4 vCPUs (Intel Xeon).", "r²SCAN single point with exchange couplings (28 atoms, 243 k-points, spin-polarised): 12 min on 16 vCPUs (Intel Xeon).", "UppASD, classical Heisenberg Monte Carlo temperature scan with the model's ground state (3 spins and 594 couplings per cell, supercells of some thousands of spins): 11 min on 2 vCPUs (Intel Xeon).", "UppASD, classical Heisenberg Monte Carlo temperature scan with the model's ground state, repeated with runs 16 times as long (3 spins and 594 couplings per cell, supercells of some thousands of spins): 11 min on 16 vCPUs (AMD EPYC).", "Together these used 6.7 vCPU-hours."]}}